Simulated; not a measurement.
{"material": "P6/mmm ScB₂(11-20) on Fm-3m YN(100)", "family": "metals on semiconductors and insulators", "design": {"substrate": "YN", "film": "ScB2", "fit": 1}, "method": "One abrupt interface between two stoichiometric slabs in vacuum, at 0 K, with the film strained to the substrate. Indices are on the axes of each space group's standard setting. Each crystal was relaxed beforehand in r²SCAN+rVV10 in VASP. The learned potential PET-MAD ranked its faces and endings, and with D3 chose the arrangement, and but for magnetic metals and some other magnets set the film's thinning and inner displacements and each slab's far face, which DFT holds as they are. r²SCAN+rVV10 in our DFT code (PAW, 480 eV, dipole correction) relaxed up to 6 Å on each side of the interface, and the same atoms of each slab alone, for up to three pairs of endings. The values are those of the pair with the highest work of separation less the cost of its two cuts, which is the potential's less what the bare slabs gain in DFT. Band edges are those of the unstrained bulk crystals in HSE06, plus any spin–orbit shift from r²SCAN in VASP, lined up by the atoms' potentials in each slab's middle, and followed to the interface along any field there.", "check_against_measurements": {"summary": "The barriers were compared with published measurements on 249 pairs, whatever face was measured and with a pair's two barriers related by its measured gap, and were 0.45 eV off for electrons and 0.53 for holes (root mean square), with the largest misses on wide gaps. Their differences between two substrates under one metal beat predicting none, though for electrons only narrowly without the gaps of over 5 eV, but those between two metals on one substrate didn't: they were 0.44 eV off against 0.38, though 70% of those measured at 0.2 eV or more had the right sign. The works were compared with those of 62 pairs, mostly from liquid drops on ceramics or glass and then raised by 28% (the median by which the solid metals' calculated surface energies exceed their liquids' measured surface tensions), and were 0.76 J/m² too high on average, most of all on nitrides, SiC and diamond, and their differences were worse than predicting none (1.04 against 0.54 J/m²). The dipole is unchecked. Where two metals' barriers were calculated to differ by 0.65 eV or more, the measured difference was typically a third of that, so a ranking of metals is the calculation's, and may not hold in real contacts. The 25 electron barriers that were calculated at 0.6 eV or less, with 1.5 eV or more for holes, were 0.5 eV too low on average. About a fifth of the library was added after this comparison: most of its magnets, ordered alloys and semimetals, every crystal of over 24 atoms, and those with Pr, Nd or a noble gas. Eleven electron barriers with those metals, seven of them Cr's, were then 0.77 eV off, or 0.43 without Cr on BN, which was 2.2 eV too low. Three more were stopped unfinished.", "properties": {"electron barrier": {"bar": "missed, with an error in a change of substrate of 0.63 eV, against a bar of 0.40 and 1.31 for predicting no change", "least_change_taken_as_resolved": "0.65 eV"}, "hole barrier": {"bar": "missed, with an error in a change of substrate of 0.80 eV, against a bar of 0.40 and 1.71 for predicting no change", "least_change_taken_as_resolved": "0.8 eV"}}, "failed": {"a barrier's change between two metals on one substrate": "an error of 0.44 eV, against a bar of 0.40 and 0.38 for predicting no change", "work of separation": "an error in a change of 1.04 J/m², against a bar of 0.45 and 0.54 for predicting no change"}}, "known_limit": "Against measurements of liquid metals on crystals with a gap, this method's works of separation did worse than predicting no change. They are those of ideal, clean faces, and can be many times the measured ones, above all on diamond, SiC and nitrides. Our DFT code often warns that a k-mesh, which is shifted off Γ, lacks the crystal's symmetry. For 107 bulk crystals with that warning, the HSE06 gaps were within 0.1 eV of VASP's. Its effect on the slabs is untested.", "warnings": ["Nothing tests how far the two crystals would react in time, or whether this interface could be grown. Other faces, endings or oxygen contents can give very different values."], "caution": "Some of these results are doubtful; see the notes after them.", "substrate": {"formula": "YN", "space_group": "Fm-3m", "lattice_lengths_A": [4.887, 4.887, 4.887], "face": "(100)", "cells_in_the_ending": 1, "outer_planes_before_relaxing": "YN, YN at 2.4 Å", "on_the_relaxed_bare_face": "each element's outermost atom lies at a depth of 0.0 Å for Y and 0.0 Å for N", "hse06_gap_eV": 1.06, "r2scan_rvv10_gap_without_spin_orbit_coupling_eV": 0.55, "spin_orbit_coupling_included": true, "bare_ionisation_energy_eV": 3.98, "bare_electron_affinity_eV": 2.92}, "film": {"formula": "ScB2", "space_group": "P6/mmm", "lattice_lengths_A": [3.143, 3.143, 3.53], "face": "(11-20)", "cells_in_the_ending": 1, "outer_planes_before_relaxing": "ScB₂, ScB₂ at 1.6 Å", "on_the_relaxed_bare_face": "each element's outermost atom lies at a depth of 0.0 Å for Sc and 0.3 Å for B", "note": "The lattice lengths are the unstrained crystal's, and the bare levels the strained film's.", "bare_work_function_eV": 3.67}, "fit": "2 cells of ScB₂(11-20) on 3 of YN(100), with [0001] along [011], in 35.8 Å² and 108 atoms; the film is strained by −2.1% and −4.8% in the plane and +0.7% along its normal", "values": {"electron_barrier_eV": 0.03, "hole_barrier_eV": 1.04, "work_of_separation_J_per_m2": 1.92, "shortest_distance_across_A": 2.27, "interface_dipole_eV": 0.73}, "standard_errors": {"electron_barrier_eV": 0.2, "hole_barrier_eV": 0.2, "interface_dipole_eV": 0.2}, "definitions": {"electron_barrier_eV": "The substrate's conduction edge less the Fermi level.", "hole_barrier_eV": "The Fermi level less the substrate's valence edge.", "work_of_separation_J_per_m2": "The energy to part the interface into two relaxed slabs, with the film still strained.", "shortest_distance_across_A": "The shortest distance between an atom of the substrate and one of the film.", "interface_dipole_eV": "How far joining raises the film's levels against the substrate's, from where a common vacuum level puts them.", "standard_errors": "Rough allowances for tied endings, a field in a slab, charge in r²SCAN's bands or a semimetal's gap on the k-mesh. They aren't statistical, and leave out the method's own error."}, "search": ["the learned potential PET-MAD, with D3's dispersion, relaxed 32 placings, and has a work of separation of 2.19 J/m² for this one", "YN ends, before relaxing and in one cell of its face, in YN, YN at 2.4 Å", "ScB₂ ends, before relaxing and in one cell of its face, in ScB₂, ScB₂ at 1.6 Å"], "other_endings": [], "bonding": "shortest distance across 2.27 Å (Sc–N, the film's atom first); contacts within 1.17 times their covalent radii and 0.7 Å of both atoms' shortest: Sc–N 5.6 per nm² at 2.27–2.29 Å, B–Y 11.2 per nm² at 2.71–2.94 Å", "structure": {"cell_A": [[3.455, 0.0, 0.0], [0.0, 10.366, 0.0], [0.0, 0.0, 50.4]], "symbols": "Y N Y N Y N Y N Y N Y N Y N Y N Y N Y N Y N Y N Y N Y N Y N Y N Y N Y N Y N Y N Y N Y N Y N Y N Y N Y N Y N Y N Y N Y N Sc B B Sc B B Sc B B Sc B B Sc B B Sc B B Sc B B Sc B B Sc B B Sc B B Sc B B Sc B B Sc B B Sc B B Sc B B Sc B B", "substrate_atoms": 60, "positions_from_the_learned_potential_A": [[1.73, 1.73, 7.35], [3.45, 3.45, 7.39], [0.0, 0.0, 9.73], [1.72, 1.73, 9.72], [1.73, 1.73, 12.19], [3.46, -0.0, 12.19], [3.46, 3.46, 14.63], [1.73, 1.73, 14.63], [1.73, 1.73, 17.07], [-0.0, 3.46, 17.07], [0.0, 0.0, 19.52], [1.73, 1.73, 19.52], [1.73, 1.73, 21.96], [3.46, -0.0, 21.96], [0.0, 0.0, 24.4], [1.73, 1.73, 24.4], [1.73, 1.71, 26.92], [3.45, 3.41, 26.83], [0.0, 0.0, 29.58], [1.73, 1.84, 29.48], [1.73, 5.18, 7.35], [3.45, 6.91, 7.39], [0.0, 3.46, 9.73], [1.72, 5.18, 9.72], [1.73, 5.18, 12.19], [3.46, 3.46, 12.19], [3.46, 6.91, 14.63], [1.73, 5.18, 14.63], [1.73, 5.18, 17.07], [3.46, 6.91, 17.07], [-0.0, 3.46, 19.52], [1.73, 5.18, 19.52], [1.73, 5.18, 21.96], [3.46, 3.46, 21.96], [-0.0, 3.46, 24.4], [1.73, 5.18, 24.4], [1.73, 5.18, 26.76], [3.45, 6.96, 26.83], [0.0, 3.58, 29.21], [1.73, 5.18, 28.98], [1.73, 8.64, 7.35], [3.45, 10.36, 7.39], [0.0, 6.91, 9.73], [1.72, 8.64, 9.72], [1.73, 8.64, 12.19], [3.46, 6.91, 12.19], [3.46, 10.37, 14.63], [1.73, 8.64, 14.63], [1.73, 8.64, 17.07], [-0.0, 10.37, 17.07], [-0.0, 6.91, 19.52], [1.73, 8.64, 19.52], [1.73, 8.64, 21.96], [3.46, 6.91, 21.96], [-0.0, 6.91, 24.4], [1.73, 8.64, 24.4], [1.73, 8.66, 26.92], [3.45, 0.0, 26.97], [0.0, 6.77, 29.22], [1.73, 8.54, 29.48], [1.73, 5.2, 43.05], [3.46, 6.99, 42.77], [3.45, 3.41, 42.78], [1.73, 7.79, 41.29], [3.45, 4.35, 41.35], [3.45, 6.05, 41.35], [1.73, 5.2, 39.78], [3.45, 6.93, 39.75], [3.45, 3.47, 39.75], [1.72, 7.79, 38.19], [3.45, 4.34, 38.19], [3.45, 6.06, 38.19], [1.73, 5.2, 36.61], [3.45, 6.92, 36.62], [3.45, 3.47, 36.61], [1.73, 7.78, 35.03], [3.45, 4.34, 35.03], [3.45, 6.06, 35.03], [1.73, 5.2, 33.44], [3.45, 6.94, 33.44], [3.45, 3.46, 33.43], [1.73, 7.95, 31.65], [0.0, 4.36, 31.97], [3.46, 6.04, 31.98], [1.73, 0.01, 43.05], [3.46, 1.81, 42.77], [3.45, 8.59, 42.78], [1.73, 2.61, 41.29], [3.45, 9.53, 41.35], [3.45, 0.86, 41.35], [1.73, 0.02, 39.78], [3.45, 1.74, 39.75], [3.45, 8.66, 39.75], [1.72, 2.61, 38.19], [3.45, 9.52, 38.19], [3.45, 0.88, 38.19], [1.73, 0.02, 36.63], [3.45, 1.75, 36.63], [3.45, 8.65, 36.63], [1.73, 2.62, 35.03], [3.45, 9.51, 35.09], [3.45, 0.89, 35.09], [1.73, 0.02, 33.57], [3.45, 1.76, 33.49], [3.45, 8.64, 33.49], [1.73, 2.44, 31.65], [3.45, 9.58, 32.13], [3.45, 0.81, 32.12]], "relaxed_positions_A": [[1.73, 1.73, 7.35], [3.45, 3.45, 7.39], [0.0, 0.0, 9.73], [1.72, 1.73, 9.72], [1.73, 1.73, 12.19], [3.46, 0.0, 12.19], [3.46, 3.46, 14.63], [1.73, 1.73, 14.63], [1.73, 1.73, 17.07], [0.0, 3.46, 17.07], [0.0, 0.0, 19.52], [1.73, 1.73, 19.52], [1.73, 1.73, 21.96], [3.46, 0.0, 21.96], [0.0, 0.0, 24.4], [1.73, 1.73, 24.4], [1.73, 1.7, 26.9], [3.46, 3.42, 26.82], [0.0, 0.0, 29.54], [1.73, 1.84, 29.44], [1.73, 5.18, 7.35], [3.45, 6.91, 7.39], [0.0, 3.46, 9.73], [1.72, 5.18, 9.72], [1.73, 5.18, 12.19], [3.46, 3.46, 12.19], [3.46, 6.91, 14.63], [1.73, 5.18, 14.63], [1.73, 5.18, 17.07], [3.46, 6.91, 17.07], [0.0, 3.46, 19.52], [1.73, 5.18, 19.52], [1.73, 5.18, 21.96], [3.46, 3.46, 21.96], [0.0, 3.46, 24.4], [1.73, 5.18, 24.4], [1.73, 5.18, 26.76], [3.45, 6.94, 26.82], [0.0, 3.57, 29.18], [1.73, 5.18, 29.0], [1.73, 8.64, 7.35], [3.45, 10.36, 7.39], [0.0, 6.91, 9.73], [1.72, 8.64, 9.72], [1.73, 8.64, 12.19], [3.46, 6.91, 12.19], [3.46, 10.37, 14.63], [1.73, 8.64, 14.63], [1.73, 8.64, 17.07], [0.0, 10.37, 17.07], [0.0, 6.91, 19.52], [1.73, 8.64, 19.52], [1.73, 8.64, 21.96], [3.46, 6.91, 21.96], [0.0, 6.91, 24.4], [1.73, 8.64, 24.4], [1.73, 8.66, 26.91], [3.46, 0.0, 26.94], [-0.0, 6.79, 29.18], [1.73, 8.53, 29.44], [1.73, 5.2, 43.1], [3.46, 6.99, 42.83], [3.46, 3.4, 42.83], [1.73, 7.79, 41.35], [3.45, 4.35, 41.41], [3.46, 6.04, 41.41], [1.73, 5.2, 39.83], [3.45, 6.92, 39.81], [3.45, 3.47, 39.81], [1.73, 7.79, 38.25], [3.45, 4.33, 38.25], [3.45, 6.06, 38.25], [1.73, 5.2, 36.65], [3.45, 6.93, 36.66], [3.45, 3.47, 36.66], [1.73, 7.78, 35.05], [3.45, 4.34, 35.07], [3.45, 6.06, 35.07], [1.73, 5.2, 33.47], [3.45, 6.94, 33.47], [3.45, 3.46, 33.47], [1.73, 7.94, 31.64], [-0.0, 4.37, 32.0], [3.45, 6.03, 32.0], [1.73, 0.01, 43.1], [3.46, 1.8, 42.83], [3.46, 8.59, 42.83], [1.73, 2.61, 41.35], [3.45, 9.53, 41.41], [3.46, 0.86, 41.41], [1.73, 0.02, 39.83], [3.45, 1.74, 39.81], [3.45, 8.65, 39.81], [1.73, 2.61, 38.25], [3.45, 9.52, 38.25], [3.45, 0.88, 38.25], [1.73, 0.02, 36.67], [3.45, 1.75, 36.67], [3.45, 8.64, 36.67], [1.73, 2.61, 35.05], [3.45, 9.51, 35.12], [3.45, 0.88, 35.12], [1.73, 0.01, 33.59], [3.45, 1.77, 33.51], [3.45, 8.63, 33.51], [1.73, 2.45, 31.64], [3.45, 9.59, 32.13], [3.45, 0.8, 32.13]], "largest_force_eV_per_A": 0.072}, "notes_on_the_results": {"warnings": ["The Fermi level has reached r²SCAN's own conduction band, whose carriers hold it back, so the barriers are less sure. The edges are read just behind the relaxed atoms."]}, "run_times": ["structure search with the learned potential PET-MAD and D3 (108 atoms): 161 s on 16 vCPUs (AMD EPYC).", "r²SCAN+rVV10 potentials and edges of a bulk crystal in our DFT code (2 atoms): 4 s on 16 vCPUs (AMD EPYC).", "HSE06 band edges of a bulk crystal in our DFT code (2 atoms): 5 s on 16 vCPUs (AMD EPYC).", "r²SCAN+rVV10 relaxation of a slab in our DFT code, 3 runs (48 to 108 atoms): 42 to 183 s each on 16 vCPUs (AMD EPYC, Intel Xeon).", "r²SCAN+rVV10 single point of a slab in our DFT code, 3 runs (48 to 108 atoms): 38 to 191 s each on 16 vCPUs (AMD EPYC)."]}